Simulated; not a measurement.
{"series": "Adsorption of compounds of Hf on β-Si₃N₄(0001) with 6.0 OH and 6.0 NH per nm², beyond DFT", "what_changes": "the ligands", "about": "These values are gathered from the members' own records, and the series may have further members that aren't given here. A pair of members is compared in the methods that have both. The methods disagree on it if two put it in opposite orders, each by more than any stated margin, and it's otherwise too close to tell if one is within that margin. Signs are counted likewise. A percentage is null where the mean size is within the margin. Agreement between methods doesn't show that they're right.", "quantities": [{"quantity": "adsorption energy, in eV", "methods_and_checks": ["Plane-wave PAW DFT, with one adsorbate in a periodic slab's cell. A learned potential proposed the poses, r²SCAN+rVV10 relaxed the best, and the other functionals took its lowest structure, which they relaxed again on metals and left as it was elsewhere, so another form may be lower in them. Each value is for the lowest structure found in which the adsorbate stays whole, counted from the clean slab and the free adsorbate, and is negative for binding. A member that reacted in every start, or in effect in its lowest structure, is missing. Reactions weren't searched for and no barrier was calculated, so a member with no remark on a lower product may be only metastable too. Members can also differ in their cell, as each one's coverage shows, and unlike surfaces in their slab's thickness and in how fully they're ended. The methods beyond DFT are single points on r²SCAN+rVV10's structures. The RPA takes the whole slab and PBEsol's orbitals, and rSE adds renormalised single excitations. A CCSD(T)-corrected value is RPA+rSE's on the slab, or failing that r²SCAN+rVV10's, plus CCSD(T)'s difference from it on a capped cluster."], "members": [{"member": "HfCl4", "note": "0.7 per nm²; Hf bonded to the surface's O at 1.96 Å, hydrogen-bonded, with 1 O–H bond of the slab opened; counted from a metastable form of the clean slab; in r²SCAN+rVV10 its class is unchecked against measurements; in RPA+rSE its class is unchecked against measurements", "RPA+rSE": -1.42, "RPA": -1.27, "r²SCAN+rVV10": -1.46, "rev-vdW-DF2": -1.21, "RPBE-D3": -1.12, "HSE06-D3": -1.6, "ωB97M-V": -1.57}, {"member": "Hf(NMe2)4", "note": "0.7 per nm²; hydrogen-bonded; counted from a metastable form of the clean slab; the search also met a lower product of a reaction, at -2.04 eV in r²SCAN+rVV10; in r²SCAN+rVV10 its class is unchecked against measurements; in CCSD(T) its class is unchecked against measurements; a value beyond DFT has a doubt", "CCSD(T)-corrected": -0.84, "RPA+rSE": -0.92, "RPA": -0.68, "r²SCAN+rVV10": -1.04, "rev-vdW-DF2": -0.86, "RPBE-D3": -0.89, "HSE06-D3": -1.03, "ωB97M-V": -1.05}], "agreement": {"margin": 0.05, "all methods": {"on_each_member's_sign": {"agree": 2, "disagree": 0}, "on_each_pair's_order": {"agree": 1, "disagree": 0}}, "RPA against RPA+rSE": {"on_each_member's_sign": {"agree": 2, "disagree": 0}, "on_each_pair's_order": {"agree": 1, "disagree": 0}, "mean_difference": 0.195, "mean_absolute_difference_as_percent_of_the_mean_size": 16.7, "mean_absolute_difference_in_changes_between_members_as_percent_of_their_mean_size": 18.0}, "r²SCAN+rVV10 against RPA+rSE": {"on_each_member's_sign": {"agree": 2, "disagree": 0}, "on_each_pair's_order": {"agree": 1, "disagree": 0}, "mean_difference": -0.08, "mean_absolute_difference_as_percent_of_the_mean_size": 6.8, "mean_absolute_difference_in_changes_between_members_as_percent_of_their_mean_size": 16.0}, "rev-vdW-DF2 against RPA+rSE": {"on_each_member's_sign": {"agree": 2, "disagree": 0}, "on_each_pair's_order": {"agree": 1, "disagree": 0}, "mean_difference": 0.135, "mean_absolute_difference_as_percent_of_the_mean_size": 11.5, "mean_absolute_difference_in_changes_between_members_as_percent_of_their_mean_size": 30.0}, "RPBE-D3 against RPA+rSE": {"on_each_member's_sign": {"agree": 2, "disagree": 0}, "on_each_pair's_order": {"agree": 1, "disagree": 0}, "mean_difference": 0.165, "mean_absolute_difference_as_percent_of_the_mean_size": 14.1, "mean_absolute_difference_in_changes_between_members_as_percent_of_their_mean_size": 54.0}, "HSE06-D3 against RPA+rSE": {"on_each_member's_sign": {"agree": 2, "disagree": 0}, "on_each_pair's_order": {"agree": 1, "disagree": 0}, "mean_difference": -0.145, "mean_absolute_difference_as_percent_of_the_mean_size": 12.4, "mean_absolute_difference_in_changes_between_members_as_percent_of_their_mean_size": 14.0}, "ωB97M-V against RPA+rSE": {"on_each_member's_sign": {"agree": 2, "disagree": 0}, "on_each_pair's_order": {"agree": 1, "disagree": 0}, "mean_difference": -0.14, "mean_absolute_difference_as_percent_of_the_mean_size": 12.0, "mean_absolute_difference_in_changes_between_members_as_percent_of_their_mean_size": 4.0}}}]}